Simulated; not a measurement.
{"series": "Adsorption of the compounds SiX4 on fluorinated α-Al₂O₃(0001), with 15.3 bridging F per nm², beyond DFT", "what_changes": "the ligands", "about": "These values are gathered from the members' own records, and the series may have further members that aren't given here. A pair of members is compared in the methods that have both. The methods disagree on it if two put it in opposite orders, each by more than any stated margin, and it's otherwise too close to tell if one is within that margin. Signs are counted likewise. A percentage is null where the mean size is within the margin. Agreement between methods doesn't show that they're right.", "quantities": [{"quantity": "adsorption energy, in eV", "methods_and_checks": ["Plane-wave PAW DFT, with one adsorbate in a periodic slab's cell. A learned potential proposed the poses, r²SCAN+rVV10 relaxed the best, and the other functionals took its lowest structure, which they relaxed again on metals and left as it was elsewhere, so another form may be lower in them. Each value is for the lowest structure found in which the adsorbate stays whole, counted from the clean slab and the free adsorbate, and is negative for binding. A member that reacted in every start, or in effect in its lowest structure, is missing. Reactions weren't searched for and no barrier was calculated, so a member with no remark on a lower product may be only metastable too. Members can also differ in their cell, as each one's coverage shows, and unlike surfaces in their slab's thickness and in how fully they're ended. The methods beyond DFT are single points on r²SCAN+rVV10's structures. The RPA takes the whole slab and PBEsol's orbitals, and rSE adds renormalised single excitations. A CCSD(T)-corrected value is RPA+rSE's on the slab, or failing that r²SCAN+rVV10's, plus CCSD(T)'s difference from it on a capped cluster."], "members": [{"member": "SiH4", "note": "0.7 per nm²; no bond to the surface; in r²SCAN+rVV10 its class is unchecked against measurements; in RPA+rSE its class is unchecked against measurements", "RPA+rSE": -0.14, "RPA": -0.1, "r²SCAN+rVV10": -0.16, "rev-vdW-DF2": -0.16, "RPBE-D3": -0.19, "HSE06-D3": -0.23, "ωB97M-V": -0.18}, {"member": "SiCl4", "note": "0.7 per nm²; no bond to the surface; in r²SCAN+rVV10 its class is unchecked against measurements; in RPA+rSE its class is unchecked against measurements", "RPA+rSE": -0.27, "RPA": -0.22, "r²SCAN+rVV10": -0.33, "rev-vdW-DF2": -0.28, "RPBE-D3": -0.34, "HSE06-D3": -0.45, "ωB97M-V": -0.36}], "agreement": {"margin": 0.05, "all methods": {"on_each_member's_sign": {"agree": 2, "disagree": 0}, "on_each_pair's_order": {"agree": 1, "disagree": 0}}, "RPA against RPA+rSE": {"on_each_member's_sign": {"agree": 2, "disagree": 0}, "on_each_pair's_order": {"agree": 1, "disagree": 0}, "mean_difference": 0.045, "mean_absolute_difference_as_percent_of_the_mean_size": 22.0, "mean_absolute_difference_in_changes_between_members_as_percent_of_their_mean_size": 7.7}, "r²SCAN+rVV10 against RPA+rSE": {"on_each_member's_sign": {"agree": 2, "disagree": 0}, "on_each_pair's_order": {"agree": 1, "disagree": 0}, "mean_difference": -0.04, "mean_absolute_difference_as_percent_of_the_mean_size": 19.5, "mean_absolute_difference_in_changes_between_members_as_percent_of_their_mean_size": 30.8}, "rev-vdW-DF2 against RPA+rSE": {"on_each_member's_sign": {"agree": 2, "disagree": 0}, "on_each_pair's_order": {"agree": 1, "disagree": 0}, "mean_difference": -0.015, "mean_absolute_difference_as_percent_of_the_mean_size": 7.3, "mean_absolute_difference_in_changes_between_members_as_percent_of_their_mean_size": 7.7}, "RPBE-D3 against RPA+rSE": {"on_each_member's_sign": {"agree": 2, "disagree": 0}, "on_each_pair's_order": {"agree": 1, "disagree": 0}, "mean_difference": -0.06, "mean_absolute_difference_as_percent_of_the_mean_size": 29.3, "mean_absolute_difference_in_changes_between_members_as_percent_of_their_mean_size": 15.4}, "HSE06-D3 against RPA+rSE": {"on_each_member's_sign": {"agree": 2, "disagree": 0}, "on_each_pair's_order": {"agree": 1, "disagree": 0}, "mean_difference": -0.135, "mean_absolute_difference_as_percent_of_the_mean_size": 65.9, "mean_absolute_difference_in_changes_between_members_as_percent_of_their_mean_size": 69.2}, "ωB97M-V against RPA+rSE": {"on_each_member's_sign": {"agree": 2, "disagree": 0}, "on_each_pair's_order": {"agree": 1, "disagree": 0}, "mean_difference": -0.065, "mean_absolute_difference_as_percent_of_the_mean_size": 31.7, "mean_absolute_difference_in_changes_between_members_as_percent_of_their_mean_size": 38.5}}}]}